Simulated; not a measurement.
{"material": "P2₁/m Zn₃Mo₂O₉(001) on C2/c LuNbO₄(010)", "family": "junctions of semiconductors and insulators", "design": {"substrate": "LuNbO4", "film": "Zn3Mo2O9", "fit": 1}, "method": "One abrupt interface between two stoichiometric slabs in vacuum, at 0 K, with the film strained to the substrate. Indices are on the axes of each space group's standard setting. Each crystal was relaxed beforehand in r²SCAN+rVV10 in VASP. The learned potential PET-MAD ranked its faces and endings, and with D3 chose the arrangement, and but for magnetic metals and some other magnets set the film's thinning and inner displacements and each slab's far face, which DFT holds as they are. r²SCAN+rVV10 in our DFT code (PAW, 480 eV, dipole correction) relaxed up to 6 Å on each side of the interface, and the same atoms of each slab alone, for up to three pairs of endings. The values are those of the pair with the highest work of separation less the cost of its two cuts, which is the potential's less what the bare slabs gain in DFT. Band edges are those of the unstrained bulk crystals in HSE06, plus any spin–orbit shift from r²SCAN in VASP, lined up by the atoms' potentials in each slab's middle, and followed to the interface along any field there.", "check_against_measurements": {"summary": "The valence offsets were compared with published measurements on 103 pairs, whatever face was measured, and the conduction offsets on 40, many of them derived from measured gaps. They were 0.91 and 0.93 eV off (root mean square). Half of the valence offsets were within 0.38 eV, but 19 missed by over 1 eV, and the worst by 3.9 eV. Sorted afterwards, those with a face that is said to be made neutral by a partly filled plane, or with a warning of a field, did no better than predicting no change, and those with a gap of over 6 eV were about 1.2 eV off. The work and the dipole are unchecked. About a fifth of the library was added after this comparison: most of its magnets, ordered alloys and semimetals, every crystal of over 24 atoms, and those with Pr, Nd or a noble gas.", "properties": {"valence offset": {"bar": "missed, with a mean error in a change of 0.92 eV, against a bar of 0.35 and 1.76 for predicting no change", "least_change_taken_as_resolved": "0.95 eV"}, "conduction offset": {"bar": "missed, with a mean error in a change of 0.70 eV, against a bar of 0.35 and 1.42 for predicting no change", "least_change_taken_as_resolved": "0.95 eV"}}}, "known_limit": "Where our DFT code holds a lanthanide's 4f shell in the core, it uses pslibrary's PAW files with an added f projector. That projector was set by agreement with VASP, so a repeat in VASP isn't wholly independent.", "warnings": ["The 4f electrons of Lu are held in the core, as for a trivalent atom, by pslibrary's PAW files with an added f projector that was set by agreement with VASP.", "Only those faces of Zn₃Mo₂O₉ that have small cells were tried, so it may have one of lower energy.", "Nothing tests how far the two crystals would react in time, or whether this interface could be grown. Other faces, endings or oxygen contents can give very different values."], "substrate": {"formula": "LuNbO4", "space_group": "C2/c", "lattice_lengths_A": [6.954, 10.71, 5.019], "face": "(010)", "cells_in_the_ending": 1, "outer_planes_before_relaxing": "O₂, LuNb at 1.0 Å, O₂ at 1.9 Å, O₂ at 2.6 Å", "on_the_relaxed_bare_face": "each element's outermost atom lies at a depth of 0.0 Å for O, 1.0 Å for Lu and 1.0 Å for Nb", "hse06_gap_eV": 5.2, "r2scan_rvv10_gap_without_spin_orbit_coupling_eV": 4.1, "spin_orbit_coupling_included": true, "bare_ionisation_energy_eV": 8.66, "bare_electron_affinity_eV": 3.46}, "film": {"formula": "Zn3Mo2O9", "space_group": "P2_1/m", "lattice_lengths_A": [7.721, 7.091, 8.348], "face": "(001)", "cells_in_the_ending": 1, "outer_planes_before_relaxing": "Zn₂O₂, O at 1.2 Å, Zn₂O₄ at 1.6 Å, Mo₂O at 2.1 Å", "on_the_relaxed_bare_face": "each element's outermost atom lies at a depth of 0.0 Å for O, 0.1 Å for Zn and 2.2 Å for Mo", "note": "The lattice lengths are the unstrained crystal's, and the bare levels the strained film's.", "hse06_gap_eV": 4.4, "r2scan_rvv10_gap_without_spin_orbit_coupling_eV": 3.17, "spin_orbit_coupling_included": true, "bare_ionisation_energy_eV": 7.25, "bare_electron_affinity_eV": 2.85}, "fit": "1 cell of Zn₃Mo₂O₉(001) on 2 of LuNbO₄(010), with [010] along [100], in 51.7 Å² and 180 atoms; the film is strained by −1.2% and −4.4% in the plane and +2.8% along its normal", "values": {"valence_offset_eV": 0.72, "conduction_offset_eV": -0.08, "work_of_separation_J_per_m2": 1.19, "shortest_distance_across_A": 2.21, "interface_dipole_eV": -0.69, "alignment": "between types I and II, as the two conduction edges are nearly level"}, "standard_errors": {}, "definitions": {"valence_offset_eV": "The film's valence edge less the substrate's.", "conduction_offset_eV": "The film's conduction edge less the substrate's.", "work_of_separation_J_per_m2": "The energy to part the interface into two relaxed slabs, with the film still strained.", "shortest_distance_across_A": "The shortest distance between an atom of the substrate and one of the film.", "interface_dipole_eV": "How far joining raises the film's levels against the substrate's, from where a common vacuum level puts them."}, "search": ["the learned potential PET-MAD, with D3's dispersion, relaxed 30 placings of 3 pairs of endings, and has a work of separation of 1.19 J/m² for this one", "LuNbO₄ ends, before relaxing and in one cell of its face, in O₂, LuNb at 1.0 Å, O₂ at 1.9 Å, O₂ at 2.6 Å", "Zn₃Mo₂O₉ ends, before relaxing and in one cell of its face, in Zn₂O₂, O at 1.2 Å, Zn₂O₄ at 1.6 Å, Mo₂O at 2.1 Å"], "other_endings": ["in the same DFT with Zn₃Mo₂O₉ ending in O, Zn₂O₄ at 0.4 Å, Mo₂O at 0.9 Å, O₂ at 2.4 Å, which ranks 0.21 J/m² behind: valence offset +1.40 eV, conduction offset +0.60 eV, dipole +0.30 eV and work of separation 0.97 J/m², with a bare ionisation energy of 7.57 eV for Zn₃Mo₂O₉ and Zn–O nearest across (its joined cell's furthest atom, of O, moved 0.65 Å)", "in the same DFT with Zn₃Mo₂O₉ ending in O₂, Mo₂O at 1.9 Å, Zn₂O₄ at 2.4 Å, O at 2.8 Å (the cut goes through a plane of O₃, and leaves it partly filled, with O₂), which ranks 0.53 J/m² behind: valence offset −0.83 eV, conduction offset −1.63 eV, dipole −0.72 eV and work of separation 0.59 J/m², with a bare ionisation energy of 8.77 eV for Zn₃Mo₂O₉ and O–Lu nearest across (its joined cell's furthest atom, of O, moved 0.74 Å)"], "bonding": "shortest distance across 2.21 Å (Zn–O, the film's atom first); contacts within 1.17 times their covalent radii and 0.7 Å of both atoms' shortest: O–Lu 3.9 per nm² at 2.25–2.26 Å", "structure": {"cell_A": [[-4.673, 5.151, 0.0], [-5.365, -5.151, 0.0], [0.0, 0.0, 57.6]], "symbols": "O O Lu Nb O O O O Nb Lu O O O O Lu Nb O O O O Nb Lu O O O O Lu Nb O O O O Nb Lu O O O O Lu Nb O O O O Nb Lu O O O O Lu Nb O O O O Nb Lu O O O O Lu Nb O O O O Nb Lu O O O O Lu Nb O O O O Nb Lu O O O O Lu Nb O O O O Nb Lu O O O O O Zn O O Zn O Mo Mo O O O O Mo Mo O Zn O O Zn O O O O Zn Zn O O O O Zn O O Zn O Mo Mo O O O O Mo Mo O Zn O O Zn O O O O Zn Zn O O O O Zn O O Zn O Mo Mo O O O O Mo Mo O Zn O O Zn O O O O Zn Zn O", "substrate_atoms": 96, "positions_from_the_learned_potential_A": [[-4.89, 4.06, 7.06], [-2.29, 1.11, 7.06], [-3.59, 2.58, 8.06], [-1.26, 0.01, 8.09], [-7.49, -1.24, 8.93], [-5.4, -3.9, 8.93], [-2.59, 1.31, 9.73], [-4.59, 3.85, 9.74], [-3.76, 0.0, 10.51], [-6.45, -2.57, 10.75], [-5.32, -4.29, 11.62], [-7.57, -0.86, 11.62], [-2.38, 1.71, 12.47], [-5.15, -1.71, 12.47], [-1.25, 0.0, 13.38], [-3.59, 2.58, 13.57], [-4.74, 1.28, 14.41], [-7.81, -1.28, 14.41], [-5.3, -1.28, 15.09], [-2.23, 1.28, 15.09], [-6.45, -2.58, 15.93], [-3.76, -0.0, 16.13], [-7.66, -1.71, 17.04], [-4.89, 1.71, 17.04], [-4.72, 4.28, 17.82], [-2.47, 0.87, 17.82], [-3.59, 2.58, 18.73], [-1.25, -0.0, 18.93], [-7.42, -1.29, 19.77], [-5.47, -3.86, 19.77], [-2.62, 1.29, 20.45], [-4.57, 3.86, 20.45], [-3.76, -0.0, 21.28], [-6.45, -2.58, 21.48], [-5.32, -4.28, 22.39], [-7.57, -0.87, 22.39], [-2.39, 1.71, 23.22], [-5.14, -1.7, 23.22], [-6.27, 0.0, 24.11], [-3.59, 2.58, 24.33], [-4.79, 1.31, 25.13], [-7.76, -1.31, 25.14], [-5.19, -1.29, 25.9], [-2.31, 1.3, 25.89], [-6.41, -2.58, 26.64], [-3.76, 0.05, 26.92], [-7.41, -1.56, 27.78], [-5.14, 1.57, 27.77], [-5.23, -1.09, 7.06], [-7.31, 1.11, 7.06], [-3.94, -2.57, 8.06], [-6.28, 0.01, 8.09], [-2.48, -1.24, 8.93], [-5.05, 1.25, 8.93], [-7.61, 1.31, 9.73], [-4.93, -1.31, 9.74], [-8.78, 0.0, 10.51], [-6.1, 2.58, 10.75], [-4.97, 0.86, 11.62], [-2.56, -0.86, 11.62], [-7.4, 1.71, 12.47], [-4.8, 3.44, 12.47], [-6.27, 0.0, 13.38], [-3.94, -2.58, 13.57], [-5.08, -3.87, 14.41], [-2.79, -1.28, 14.41], [-4.95, 3.87, 15.09], [-7.25, 1.28, 15.09], [-6.1, 2.58, 15.93], [-8.78, 0.0, 16.13], [-2.64, -1.71, 17.04], [-5.24, -3.44, 17.04], [-5.06, -0.87, 17.82], [-7.48, 0.87, 17.82], [-3.94, -2.58, 18.73], [-6.27, 0.0, 18.93], [-2.4, -1.29, 19.77], [-5.13, 1.29, 19.77], [-7.64, 1.29, 20.45], [-4.91, -1.29, 20.45], [-8.78, -0.0, 21.28], [-6.1, 2.58, 21.48], [-4.98, 0.87, 22.39], [-2.55, -0.87, 22.39], [-7.4, 1.7, 23.22], [-4.79, 3.45, 23.21], [-1.25, -0.0, 24.1], [-3.94, -2.57, 24.33], [-5.14, -3.84, 25.13], [-2.73, -1.31, 25.13], [-4.87, 3.85, 25.87], [-7.35, 1.3, 25.9], [-6.14, 2.59, 26.63], [-8.8, -0.05, 26.92], [-2.45, -1.53, 27.77], [-5.42, -3.61, 27.78], [-2.32, 1.37, 50.54], [-7.43, -0.89, 50.16], [-4.7, -3.77, 50.16], [-6.29, -2.55, 49.99], [-5.13, 0.95, 50.15], [-3.17, -1.33, 50.18], [-6.32, 2.55, 49.82], [-4.89, 3.83, 49.97], [-3.5, 0.36, 49.72], [-8.95, -0.23, 49.51], [-6.22, -2.41, 48.08], [-6.81, 2.06, 48.02], [-3.25, 0.53, 47.99], [-8.9, -0.19, 47.75], [-6.1, -2.29, 46.35], [-6.43, 2.32, 46.32], [-4.85, -1.13, 45.98], [-3.52, 0.26, 46.06], [-4.74, 1.93, 45.96], [-1.98, -1.13, 45.89], [-8.82, -0.07, 45.78], [-7.63, -1.75, 45.64], [-5.72, -3.88, 45.66], [-7.46, 1.28, 45.35], [-3.0, 0.77, 44.21], [-1.27, 0.01, 44.15], [-3.61, 2.58, 44.16], [-4.22, 4.38, 44.1], [-5.13, -1.27, 42.96], [-4.93, 1.78, 42.61], [-2.14, -1.28, 42.58], [-3.76, 0.04, 42.56], [-7.83, -1.94, 42.4], [-5.92, -4.0, 42.44], [-9.02, -0.22, 42.31], [-7.65, 1.12, 42.16], [-6.15, -2.3, 41.97], [-6.42, 2.31, 41.82], [-3.68, 0.11, 40.61], [-9.44, -0.56, 40.42], [-5.85, -2.03, 40.26], [-6.24, 2.45, 40.07], [-3.51, 0.24, 38.87], [-9.13, -0.29, 38.71], [-2.27, 1.43, 38.53], [-6.27, -2.38, 38.38], [-7.46, -0.66, 38.29], [-4.7, -3.74, 38.25], [-6.17, 2.51, 38.13], [-4.99, 0.78, 38.07], [-3.11, -1.31, 38.1], [-4.8, 3.83, 37.73], [-5.71, -1.82, 36.59], [-3.98, -2.59, 36.53], [-6.32, -0.02, 36.53], [-6.92, 1.79, 36.47], [-2.47, 1.28, 35.34], [-7.64, -0.82, 34.99], [-4.85, -3.88, 34.96], [-6.46, -2.55, 34.94], [-5.17, 0.62, 34.78], [-3.26, -1.45, 34.81], [-6.36, 2.34, 34.69], [-4.99, 3.67, 34.53], [-3.49, 0.25, 34.35], [-9.12, -0.28, 34.2], [-6.17, -2.28, 33.02], [-6.84, 1.94, 32.8], [-3.17, 0.52, 32.64], [-8.93, -0.15, 32.47], [-6.18, -2.33, 31.26], [-6.49, 2.23, 31.1], [-4.98, -1.2, 30.65], [-3.61, 0.16, 30.75], [-4.8, 1.84, 30.75], [-2.04, -1.21, 30.72], [-8.88, -0.09, 30.53], [-7.77, -1.85, 30.65], [-5.85, -3.96, 30.67], [-7.53, 1.23, 30.08], [-2.98, 0.76, 28.95], [-1.3, -0.04, 29.06], [-3.61, 2.55, 29.05], [-4.28, 4.33, 28.87]], "relaxed_positions_A": [[-4.89, 4.06, 7.06], [-2.29, 1.11, 7.06], [-3.59, 2.58, 8.06], [-1.26, 0.01, 8.09], [-7.49, -1.24, 8.93], [-5.4, -3.9, 8.93], [-2.59, 1.31, 9.73], [-4.59, 3.85, 9.74], [-3.76, 0.0, 10.51], [-6.45, -2.57, 10.75], [-5.32, -4.29, 11.62], [-7.57, -0.86, 11.62], [-2.38, 1.71, 12.47], [-5.15, -1.71, 12.47], [-1.25, 0.0, 13.38], [-3.59, 2.58, 13.57], [-4.74, 1.28, 14.41], [-7.81, -1.28, 14.41], [-5.3, -1.28, 15.09], [-2.23, 1.28, 15.09], [-6.45, -2.58, 15.93], [-3.76, 0.0, 16.13], [-7.66, -1.71, 17.04], [-4.89, 1.71, 17.04], [-4.72, 4.28, 17.82], [-2.47, 0.87, 17.82], [-3.59, 2.58, 18.73], [-1.25, 0.0, 18.93], [-7.42, -1.29, 19.77], [-5.47, -3.86, 19.77], [-2.62, 1.29, 20.45], [-4.57, 3.86, 20.45], [-3.76, 0.0, 21.28], [-6.45, -2.58, 21.48], [-5.32, -4.28, 22.39], [-7.57, -0.87, 22.39], [-2.38, 1.7, 23.18], [-5.16, -1.7, 23.2], [-6.27, -0.0, 24.1], [-3.59, 2.58, 24.28], [-4.78, 1.31, 25.1], [-7.77, -1.31, 25.1], [-5.21, -1.27, 25.87], [-2.3, 1.28, 25.84], [-6.41, -2.59, 26.6], [-3.74, 0.06, 26.86], [-7.43, -1.57, 27.73], [-5.12, 1.57, 27.73], [-5.23, -1.09, 7.06], [-7.31, 1.11, 7.06], [-3.94, -2.57, 8.06], [-6.28, 0.01, 8.09], [-2.48, -1.24, 8.93], [-5.05, 1.25, 8.93], [-7.61, 1.31, 9.73], [-4.93, -1.31, 9.74], [-8.78, 0.0, 10.51], [-6.1, 2.58, 10.75], [-4.97, 0.86, 11.62], [-2.56, -0.86, 11.62], [-7.4, 1.71, 12.47], [-4.8, 3.44, 12.47], [-6.27, 0.0, 13.38], [-3.94, -2.58, 13.57], [-5.08, -3.87, 14.41], [-2.79, -1.28, 14.41], [-4.95, 3.87, 15.09], [-7.25, 1.28, 15.09], [-6.1, 2.58, 15.93], [-8.78, 0.0, 16.13], [-2.64, -1.71, 17.04], [-5.24, -3.44, 17.04], [-5.06, -0.87, 17.82], [-7.48, 0.87, 17.82], [-3.94, -2.58, 18.73], [-6.27, 0.0, 18.93], [-2.4, -1.29, 19.77], [-5.13, 1.29, 19.77], [-7.64, 1.29, 20.45], [-4.91, -1.29, 20.45], [-8.78, 0.0, 21.28], [-6.1, 2.58, 21.48], [-4.98, 0.87, 22.39], [-2.55, -0.87, 22.39], [-7.39, 1.7, 23.2], [-4.8, 3.45, 23.18], [-1.26, -0.0, 24.09], [-3.94, -2.58, 24.29], [-5.13, -3.84, 25.1], [-2.75, -1.31, 25.09], [-4.89, 3.87, 25.83], [-7.34, 1.27, 25.87], [-6.14, 2.59, 26.6], [-8.82, -0.06, 26.85], [-2.47, -1.53, 27.72], [-5.41, -3.61, 27.73], [-2.31, 1.37, 50.51], [-7.42, -0.89, 50.13], [-4.7, -3.77, 50.12], [-6.29, -2.55, 49.96], [-5.12, 0.95, 50.12], [-3.17, -1.33, 50.15], [-6.32, 2.55, 49.79], [-4.88, 3.83, 49.93], [-3.5, 0.36, 49.69], [-8.94, -0.23, 49.48], [-6.22, -2.41, 48.05], [-6.8, 2.06, 47.99], [-3.24, 0.53, 47.95], [-8.89, -0.19, 47.72], [-6.09, -2.29, 46.31], [-6.42, 2.32, 46.29], [-4.85, -1.13, 45.95], [-3.51, 0.26, 46.02], [-4.73, 1.93, 45.93], [-1.97, -1.13, 45.85], [-8.81, -0.07, 45.75], [-7.63, -1.75, 45.61], [-5.71, -3.88, 45.63], [-7.45, 1.28, 45.32], [-3.0, 0.77, 44.18], [-1.26, 0.01, 44.12], [-3.6, 2.58, 44.12], [-4.21, 4.38, 44.06], [-5.12, -1.27, 42.93], [-4.92, 1.78, 42.58], [-2.13, -1.28, 42.55], [-3.75, 0.04, 42.53], [-7.82, -1.94, 42.37], [-5.92, -4.0, 42.41], [-9.01, -0.22, 42.28], [-7.64, 1.12, 42.12], [-6.15, -2.3, 41.94], [-6.41, 2.31, 41.79], [-3.68, 0.11, 40.58], [-9.43, -0.56, 40.39], [-5.84, -2.03, 40.23], [-6.24, 2.45, 40.04], [-3.5, 0.24, 38.84], [-9.13, -0.29, 38.68], [-2.26, 1.43, 38.5], [-6.26, -2.38, 38.34], [-7.45, -0.66, 38.25], [-4.69, -3.74, 38.21], [-6.16, 2.51, 38.09], [-4.99, 0.78, 38.04], [-3.11, -1.31, 38.07], [-4.79, 3.83, 37.7], [-5.7, -1.83, 36.56], [-3.97, -2.59, 36.5], [-6.31, -0.02, 36.5], [-6.92, 1.79, 36.44], [-2.46, 1.28, 35.3], [-7.63, -0.82, 34.96], [-4.84, -3.88, 34.92], [-6.46, -2.55, 34.9], [-5.16, 0.62, 34.74], [-3.26, -1.45, 34.78], [-6.35, 2.34, 34.65], [-4.98, 3.67, 34.5], [-3.49, 0.25, 34.32], [-9.11, -0.29, 34.16], [-6.21, -2.32, 32.99], [-6.81, 1.95, 32.77], [-3.17, 0.52, 32.61], [-8.91, -0.14, 32.43], [-6.19, -2.33, 31.24], [-6.47, 2.24, 31.07], [-4.97, -1.2, 30.67], [-3.59, 0.16, 30.7], [-4.78, 1.85, 30.7], [-2.02, -1.19, 30.68], [-8.87, -0.08, 30.49], [-7.77, -1.84, 30.6], [-5.85, -3.96, 30.62], [-7.51, 1.24, 30.06], [-2.98, 0.75, 28.88], [-1.28, -0.02, 29.02], [-3.6, 2.56, 29.0], [-4.27, 4.35, 28.81]], "largest_force_eV_per_A": 0.026}, "run_times": ["structure search with the learned potential PET-MAD and D3 (180 atoms): 577 s on 16 vCPUs (AMD EPYC).", "r²SCAN+rVV10 potentials and edges of a bulk crystal in our DFT code (12 atoms): 8 s on 16 vCPUs (AMD EPYC).", "HSE06 band edges of a bulk crystal in our DFT code (12 atoms): 42 s on 16 vCPUs (AMD EPYC).", "r²SCAN+rVV10 potentials and edges of a bulk crystal in our DFT code (28 atoms): 9 s on 16 vCPUs (AMD EPYC).", "HSE06 band edges of a bulk crystal in our DFT code (28 atoms): 12 s on 60 vCPUs (AMD EPYC).", "r²SCAN+rVV10 relaxation of a slab in our DFT code, 4 runs (96 to 180 atoms): 187 to 3,597 s each on 16 vCPUs (Intel Xeon).", "r²SCAN+rVV10 single point of a slab in our DFT code, 4 runs (96 to 180 atoms): 146 to 2,200 s each on 16 vCPUs (AMD EPYC, Intel Xeon).", "r²SCAN+rVV10 relaxation of a slab in our DFT code, 3 runs (84 atoms): 46 to 70 s each on 16 vCPUs (Intel Xeon).", "r²SCAN+rVV10 single point of a slab in our DFT code, 3 runs (84 atoms): 94 to 179 s each on 16 vCPUs (Intel Xeon)."]}